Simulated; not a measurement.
{"property": "ideal tensile strength", "host": "Ni3Si", "host_structure": "L1₂", "load": "tension along [1 0 0]", "series": ["Ideal strengths of L1₂ Ni3Si", "The ideal strength of L1₂ crystals in tension along [1 0 0]"], "definition": "The crystal is stretched along [1 0 0], which is z, with its atoms and the other five stresses relaxed. The x axis is along [0 1 0]. The ideal strength is the first peak of the true stress against the engineering strain, along a path that keeps the cell's periodicity and the symmetry that the load leaves. It is an upper bound for a crystal with no defects, and real ones usually fail far below it.", "method": "r²SCAN, PBEsol and RPBE each relaxed the crystal and followed its own path, in VASP 6.6.1 (a patched build), in a cell of 4 atoms with 3,456 k-points and Methfessel–Paxton smearing of 0.2 eV. All values are from plane waves to 600 eV and the PAW datasets Ni_sv_GW and Si. Stresses were corrected for the basis's Pulay stress. An optimiser of ours relaxed whatever the load's symmetry leaves free, until what was left should change the stress by about 1% or 0.02 GPa, though a point, even the peak, can be some 6% high where the crystal is about to give way. The highest point was then nudged, within that symmetry, and relaxed again more tightly. A fall of under 2% or 0.12 GPa isn't counted as a peak. The peak is the highest calculated point, so its strain can be off by half a step, and its stress can be about 2% low. The runs had no spin. r²SCAN's path was tested near its highest stress, and further back if it was unstable there. The test took the phonons by finite displacements (Phonopy), at the 8 wavevectors of a supercell of 32 atoms with 216 k-points, and long waves in every direction from the elastic constants under that stress. It misses instabilities at other wavevectors, and any that has healed by that strain. Wavevectors are in the conventional cell's reciprocal vectors. A long wave's stiffness isn't given where a phonon at Γ is imaginary. There is no spin–orbit coupling, zero-point motion or temperature.", "known_errors": "On the cases calculated so far, the main method missed its check against published measurements, most of them taken from abstracts or at second hand: the limit in tension should be at least the strength of the best whiskers, nanowires and sheets, and was 2.4 times that at the median of 31 axes. But it was over 10% below in 5, mostly fcc metals along [1 1 0], whose measurements are themselves doubtful. Over all, the order was right in 84% of the pairs whose measurements differ by over 30%. In a sample of cases, a finer k-mesh with less smearing moved most peaks by under 1%, but several metals' by up to 7%. Where a curve pauses, the mesh can also decide whether that pause counts as the first peak, and so change the value severalfold. Single points in a second code, our DFT code, on the same structures gave most peak stresses within 2%, and all over 1 GPa within 6%. A metal's first slope is less certain than its peak. ", "doubts": ["Some of these results are doubtful; see the notes after them."], "peak_stress_GPa": {"r2SCAN": 43.6, "PBEsol": 43.2, "RPBE": 35.7}, "agreement": "The methods span 7.9 GPa, or 19% of their mean size.", "strain_at_the_peak_percent": {"r2SCAN": 30.0, "PBEsol": 30.0, "RPBE": 30.0}, "how_the_path_ends": {"r2SCAN, PBEsol and RPBE": "The stress passes through a smooth peak."}, "earlier_instability": "In r²SCAN the path becomes unstable at about 4.8% strain and 11.6 GPa, which is 27% of its highest stress, by a soft phonon at q = (0.5, 0.5, 0.5). Beyond that the crystal would leave this path. It may fail there, or turn into a less symmetric form that carries more, which wasn't followed.", "peak_stress_over_modulus_under_this_load_r2SCAN": 0.186, "unstrained_crystal": {"space_group": "Pm-3m (221)", "conventional_cell_to_which_the_indices_refer": {"r2SCAN": {"a_ang": 3.463}, "PBEsol": {"a_ang": 3.463}, "RPBE": {"a_ang": 3.533}}, "modulus_under_this_load_from_the_elastic_constants_r2SCAN_GPa": 234, "the_same_from_a_parabola_through_the_path's_first_three_points_r2SCAN_GPa": 229, "structure_r2SCAN": {"cell_ang": [[0.0, 0.0, 3.463], [3.463, 0.0, 0.0], [0.0, 3.463, 0.0]], "atoms_ang": ["Ni 1.731 1.731 0.000", "Ni 0.000 1.731 1.731", "Ni 1.731 0.000 1.731", "Si 0.000 0.000 0.000"]}}, "path_r2SCAN": {"columns": ["strain_percent", "stress_GPa", "energy_meV_per_atom", "volume_change_percent", "strain_along_x_percent", "strain_along_y_percent", "the_Ni–Ni_bond_that_stretches_most_ang"], "rows": ["0.0 | 0.02 | 0.0 | 0.0 | 0.0 | 0.0 | 2.448", "1.0 | 2.33 | 0.9 | 0.3 | -0.3 | -0.3 | 2.457", "2.5 | 5.84 | 4.8 | 0.9 | -0.8 | -0.8 | 2.47", "5.0 | 12.2 | 19.0 | 2.0 | -1.5 | -1.5 | 2.493", "7.5 | 18.0 | 42.7 | 3.2 | -2.0 | -2.0 | 2.518", "10.0 | 23.9 | 75.1 | 4.6 | -2.5 | -2.5 | 2.545", "12.5 | 28.9 | 115.7 | 6.0 | -2.9 | -2.9 | 2.572", "15.0 | 33.0 | 162.8 | 7.5 | -3.3 | -3.3 | 2.601", "17.5 | 36.8 | 215.5 | 9.0 | -3.7 | -3.7 | 2.631", "20.0 | 39.5 | 272.8 | 10.6 | -4.0 | -4.0 | 2.66", "22.5 | 41.5 | 332.7 | 12.1 | -4.3 | -4.3 | 2.691", "25.0 | 43.0 | 395.2 | 13.9 | -4.6 | -4.6 | 2.723", "27.5 | 43.5 | 458.8 | 15.3 | -4.9 | -4.9 | 2.754", "30.0 | 43.6 | 522.3 | 17.0 | -5.1 | -5.1 | 2.786", "32.5 | 43.4 | 585.5 | 18.6 | -5.4 | -5.4 | 2.819", "35.0 | 42.6 | 647.6 | 20.2 | -5.6 | -5.6 | 2.852"]}, "tests_of_stability_r2SCAN": {"columns": ["strain_percent", "lowest_phonon", "stiffness_of_the_softest_long_wave_GPa"], "rows": ["5.0 | 0.43i THz at q = (0.5, 0.5, 0.5) | 63.7", "7.5 | 1.50i THz at q = (0.5, 0.5, 0.5) | 49.4", "10.0 | 2.10i THz at q = (0.5, 0.5, 0.5) | 32.3", "15.0 | 3.57i THz at q = (0.5, 0.5, 0.5) | –", "25.0 | 5.50i THz at Γ | –"]}, "path_PBEsol_strain_percent_and_stress_GPa": "0.0 0.05; 1.0 2.36; 2.5 5.96; 5.0 11.9; 7.5 17.9; 10.0 23.5; 12.5 28.4; 15.0 32.7; 17.5 36.0; 20.0 38.7; 22.5 40.8; 25.0 42.1; 27.5 42.9; 30.0 43.2; 32.5 43.1; 35.0 42.6; 37.5 41.8", "path_RPBE_strain_percent_and_stress_GPa": "0.0 0.0; 1.0 2.01; 2.5 5.04; 5.0 10.2; 7.5 15.1; 10.0 19.8; 12.5 23.9; 15.0 27.4; 17.5 30.1; 20.0 32.4; 22.5 33.9; 25.0 35.0; 27.5 35.5; 30.0 35.7; 32.5 35.5; 35.0 35.0; 37.5 34.1", "at_the_highest_stress_r2SCAN": {"space_group": "P4/mmm (123)", "stresses_xx_yy_zz_yz_xz_xy_GPa_tension_positive": [0.01, 0.01, 43.6, 0.0, 0.0, 0.0], "bonds_in_the_cell_with_their_lengths_unstrained_and_here_ang": ["8 Ni–Ni: 2.45 to 2.79", "8 Ni–Si: 2.45 to 2.79", "4 Ni–Si: 2.45 to 2.32", "4 Ni–Ni: 2.45 to 2.32"], "structure": {"cell_ang": [[0.0, 0.0, 4.501], [3.285, 0.0, 0.0], [0.0, 3.285, 0.0]], "atoms_ang": ["Ni 1.642 1.642 0.000", "Ni 0.000 1.642 2.251", "Ni 1.642 0.000 2.251", "Si 0.000 0.000 0.000"]}}, "notes_on_the_results": {"doubts": ["At the highest stress, r²SCAN has a state with moments of up to 0.68 μB that is 5.5 meV an atom lower. On the same structure its stress is about 39.2 GPa, against 43.6 without spin."]}, "run_times": ["r²SCAN relaxation of the crystal, in VASP (4 atoms): 298 s on 16 vCPUs (AMD EPYC).", "r²SCAN relaxations along the path, in VASP, 2 runs (4 atoms): 826 to 1,279 s each on 16 vCPUs (AMD EPYC).", "r²SCAN single point at the peak, and a trial of moments, in VASP (4 atoms): 544 s on 16 vCPUs (AMD EPYC).", "r²SCAN phonons and stiffness of the unstrained crystal, in VASP (32 atoms): 4,963 s on 32 vCPUs (AMD EPYC).", "r²SCAN phonons and stiffness of the strained crystal, in VASP, 5 runs (32 atoms): 7,802 to 19,386 s each on 32 vCPUs (AMD EPYC, Intel Xeon).", "PBEsol relaxation of the crystal, in VASP (4 atoms): 33 s on 16 vCPUs (AMD EPYC).", "PBEsol relaxations along the path, in VASP (4 atoms): 724 s on 16 vCPUs (AMD EPYC).", "RPBE relaxation of the crystal, in VASP (4 atoms): 37 s on 16 vCPUs (AMD EPYC).", "RPBE relaxations along the path, in VASP (4 atoms): 726 s on 16 vCPUs (AMD EPYC)."]}